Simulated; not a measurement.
{"property": "local vibrational modes of a defect", "host": "zinc-blende GaAs", "formula": "GaAs", "defect": "C on a site of As paired with S on a site of As", "symbol": "C_As–S_As", "charge": "0", "space_group_of_the_host": "F-43m", "series": ["Local modes of C on a site of As paired with another defect, in zinc-blende GaAs", "Local modes of C_As–S_As in zinc-blende GaAs, by charge", "Local modes of C_As–S_As(0) across hosts"], "method": "Every value is calculated by DFT, and not measured, in the plane-wave PAW program VASP 6.6.1, and is in the meta-GGA r²SCAN unless it's under another method's name. The cell has 64 sites, on the lattice of r²SCAN in our DFT code, with a shifted 2×2×2 k-mesh, a cutoff of 500 eV and the PAW files As_GW, C_GW_new, Ga_d_GW and S_GW. Each run began with a rough one in PBEsol. The form and spin that it starts from were the lowest at this charge in HSE06, in a search of many sites, shapes and spins in our DFT code, on an earlier build, in which this charge is stable for some Fermi levels. That leaves out states whose carrier spreads into the host's bands. Such a search misses a lower form in about 4% of cases. r²SCAN relaxed that start, and moved each light atom (C#1 and S#2) by ±0.02 Å along three axes. The other force constants began as the perfect supercell's in r²SCAN, with guessed springs for new bonds. Those that a local mode needs were then calculated, by further moves along it, until at least 95% of it lay along calculated moves. That analysis is by our own code. To compare methods, r²SCAN, the screened hybrid HSE06 and the GGAs PBEsol and RPBE were each set to relax the defect in a cell of 64 sites with one k-point, and to move it there along the highest of those modes, up to three (only the highest of a degenerate set), allowing for a small change in their shape. All keep that one lattice. Each method's own would change its values. There is no dispersion term, spin–orbit coupling, temperature or zero-point expansion of the lattice.", "lab_check": "For modes of heavier atoms, r²SCAN passed a check against 45 measured lines in semiconductors, with none in an oxide. It found no mode for one. Its harmonic values of the rest were 2.0% off on average and 9% at worst, and its changes between defects in one host were 8% off, with the right sign in 269 of the 270 that were over 3%. HSE06 was about 2% off, and PBEsol and RPBE 3 to 4% too low. Over both H and heavier atoms, 45 isotope shifts were 4.6% off. Most of the measured lines were read in abstracts, reviews and tables, and no mode in a gap of the host's bands was among them.", "known_error": "No larger cell was tried in this host. In silicon, a cell of this size with this k-mesh mostly gave wavenumbers up to 3% lower than one of 216 sites, and another structure for H beside Pt or Ag. Harder PAW files at 950 eV changed 115 defects' modes by 0.5% on average and 7% at most. Moving every atom changed three defects' by at most 0.2%. A mode near a band's edge can count as local in one cell and not in another, and one can be missed if it's weakly localised, above all in a gap, or if it lies mostly on a displaced neighbour. Under 1,000 cm⁻¹ HSE06's values, which come from its forces, are now and then rough. ", "definitions": "A local mode here lies outside the perfect crystal's phonon bands (over 1% above their top, or in a gap and 2.5% clear of them), and has at least 30% of its kinetic energy on the light atoms and their neighbours. The defect's other atoms may have modes of their own, which are given apart, and only where they were calculated and lie over 2% above the bands. The point group is that of the atoms within about 3 Å of the defect, to 0.05 Å. Modes that it makes degenerate are given as one, at their mean, since the cell's shape and its k-points can split them, and can lower the point group too. Wavenumbers are harmonic unless they're called anharmonic, and are for each element's commonest isotope. Whether a mode shows in infrared absorption or Raman scattering isn't calculated. A light atom's force constants and own wavenumbers are with every other atom held, along its three principal axes, and aren't lines of a spectrum. Its quartiles are those of the wavenumbers among which its kinetic energy along that axis is shared once all atoms move. Inside the host's bands these are rough, since they rest mostly on the perfect crystal's force constants, and are no sharp lines. A small v is a vacancy.", "structure_in_r²SCAN": {"shape": "One C lies on a 4-fold site of As, with 4 Ga at 2.03 to 2.07 Å. One S lies on a 4-fold site of As, with 4 Ga at 2.45 to 2.69 Å. Those two atoms are 3.97 Å apart.", "point_group": "Cs", "atoms_Å": {"C#1": "0.000 0.000 0.000", "S#2": "2.804 -2.804 -0.009", "Ga#3": "1.126 -1.126 1.262", "Ga#4": "-1.196 -1.185 -1.180", "Ga#5": "1.185 1.197 -1.179", "Ga#6": "-1.198 1.198 1.195", "Ga#7": "1.412 -4.243 -1.429", "Ga#8": "4.243 -1.411 -1.428", "Ga#9": "4.258 -4.258 1.404"}, "largest_force_left_eV/Å": 0.006}, "electrons_in_r²SCAN": {"net_spin_μB": 0, "least_gap_within_one_spin_at_the_k_point_eV": 1.58, "energies_of_other_net_spins_above_it_unrelaxed_with_64_sites_and_one_k_point_eV": {"2 μB": 1.59}}, "top_of_the_host's_phonon_bands_in_r²SCAN": "285 cm⁻¹, from the force constants of a perfect cell of 216 sites. Those lack the long-range field of the longest longitudinal optical waves, which may lie higher, or in a gap. Without that field a gap among the optical bands can also close, and a mode in it then isn't listed.", "local_modes": [{"r²SCAN_wavenumber_cm⁻¹": 584, "degeneracy": 1, "lies": "105% above the host's phonon bands", "motion": "It mainly stretches Ga#3–C#1.", "shares_of_its_kinetic_energy": {"C#1": 0.94, "Ga#3": 0.04}, "moves_for_a_longest_of_1": {"C#1": "-0.34 0.34 -0.88", "Ga#3": "0.04 -0.04 0.06"}, "changes_of_bonds_with_those_moves": {"C#1–Ga#3": 1.01, "C#1–Ga#5": -0.55, "C#1–Ga#4": -0.54, "C#1–Ga#6": 0.12}, "direction_of_C#1's_move": "26° from a ⟨111⟩ direction", "isotopes_in_r²SCAN": [{"change": "¹³C in place of ¹²C at C#1", "wavenumber_cm⁻¹": 563, "shift_cm⁻¹": -21.5}], "by_method_with_64_sites_and_one_k_point_cm⁻¹": {"r²SCAN": 576, "HSE06": 587, "PBEsol": 565, "RPBE": 572}, "methods'_range_as_%_of_their_mean": 3.8}, {"r²SCAN_wavenumber_cm⁻¹": 566, "degeneracy": 1, "lies": "99% above the host's phonon bands", "shares_of_its_kinetic_energy": {"C#1": 0.94, "Ga#4": 0.03, "Ga#5": 0.03}, "moves_for_a_longest_of_1": {"C#1": "0.71 0.71 0.00", "Ga#4": "-0.05 -0.05 -0.03", "Ga#5": "-0.05 -0.05 0.03"}, "changes_of_bonds_with_those_moves": {"C#1–Ga#5": -0.89, "C#1–Ga#4": 0.89}, "direction_of_C#1's_move": "0° from a ⟨110⟩ direction", "isotopes_in_r²SCAN": [{"change": "¹³C in place of ¹²C at C#1", "wavenumber_cm⁻¹": 546, "shift_cm⁻¹": -20.9}], "by_method_with_64_sites_and_one_k_point_cm⁻¹": {"r²SCAN": 575, "HSE06": 585, "PBEsol": 567, "RPBE": 574}, "methods'_range_as_%_of_their_mean": 3.2}, {"r²SCAN_wavenumber_cm⁻¹": 539, "degeneracy": 1, "lies": "89% above the host's phonon bands", "motion": "It mainly stretches Ga#6–C#1.", "shares_of_its_kinetic_energy": {"C#1": 0.94, "Ga#6": 0.04}, "moves_for_a_longest_of_1": {"C#1": "0.62 -0.62 -0.48", "Ga#6": "-0.05 0.05 0.05"}, "changes_of_bonds_with_those_moves": {"C#1–Ga#3": -0.42, "C#1–Ga#5": -0.3, "C#1–Ga#4": -0.3, "C#1–Ga#6": 1.08}, "direction_of_C#1's_move": "6° from a ⟨111⟩ direction", "isotopes_in_r²SCAN": [{"change": "¹³C in place of ¹²C at C#1", "wavenumber_cm⁻¹": 519, "shift_cm⁻¹": -19.8}], "by_method_with_64_sites_and_one_k_point_cm⁻¹": {"r²SCAN": 542, "HSE06": 551, "PBEsol": 531, "RPBE": 539}, "methods'_range_as_%_of_their_mean": 3.7}], "light_atoms_in_r²SCAN": [{"atom": "C#1", "neighbours_Å": {"Ga#3": 2.032, "Ga#5": 2.056, "Ga#4": 2.056, "Ga#6": 2.074}, "principal_axes": [{"axis": "-0.33 0.33 -0.88", "force_constant_eV/Å²": 14.1, "own_wavenumber_cm⁻¹": 566, "quartiles_cm⁻¹": [580, 580, 580]}, {"axis": "0.71 0.71 0.00", "force_constant_eV/Å²": 13.3, "own_wavenumber_cm⁻¹": 550, "quartiles_cm⁻¹": [570, 570, 570]}, {"axis": "0.63 -0.62 -0.47", "force_constant_eV/Å²": 12.1, "own_wavenumber_cm⁻¹": 523, "quartiles_cm⁻¹": [540, 540, 540]}]}, {"atom": "S#2", "neighbours_Å": {"Ga#7": 2.454, "Ga#8": 2.454, "Ga#9": 2.494, "Ga#3": 2.691}, "principal_axes": [{"axis": "0.71 0.71 0.00", "force_constant_eV/Å²": 7.05, "own_wavenumber_cm⁻¹": 245, "quartiles_cm⁻¹": [230, 250, 270]}, {"axis": "-0.26 0.27 -0.93", "force_constant_eV/Å²": 6.77, "own_wavenumber_cm⁻¹": 240, "quartiles_cm⁻¹": [230, 250, 260]}, {"axis": "0.66 -0.66 -0.37", "force_constant_eV/Å²": 4.6, "own_wavenumber_cm⁻¹": 198, "quartiles_cm⁻¹": [190, 200, 210]}]}], "bonds_by_method_with_64_sites_and_one_k_point_Å": {"mean from C#1 to Ga#3, Ga#5, Ga#4 and Ga#6": {"r²SCAN": 2.054, "HSE06": 2.049, "PBEsol": 2.045, "RPBE": 2.048}, "mean from S#2 to Ga#7, Ga#8 and Ga#9": {"r²SCAN": 2.463, "HSE06": 2.461, "PBEsol": 2.457, "RPBE": 2.463}}, "host_crystal": {"primitive_cell_Å": ["2.8340 -2.8341 0.0000", "-2.8340 0.0000 -2.8340", "2.8340 2.8341 0.0000"], "supercell_matrices": {"64 sites": [[2, 4, 2], [2, 0, 2], [2, 0, -2]]}}, "run_times": ["r²SCAN relaxation, force constants and local modes, in VASP, in the small cell, on a 2×2×2 k-mesh (64 atoms): 2,805 s on 32 vCPUs (AMD EPYC).", "r²SCAN relaxation and displacements, in VASP, in the small cell (64 atoms): 1,261 s on 16 vCPUs (AMD EPYC).", "HSE06 relaxation and displacements, in VASP, in the small cell (64 atoms): 2,195 s on 32 vCPUs (AMD EPYC).", "PBEsol relaxation and displacements, in VASP, in the small cell (64 atoms): 551 s on 16 vCPUs (AMD EPYC).", "RPBE relaxation and displacements, in VASP, in the small cell (64 atoms): 538 s on 16 vCPUs (AMD EPYC).", "r²SCAN single point at another spin, in VASP, in the small cell (64 atoms): 140 s on 32 vCPUs (AMD EPYC)."]}